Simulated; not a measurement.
{"formula": "ZrNi6Ga", "space_group": "P4/mmm", "property": "Bader charges", "method": {"name": "r²SCAN, with Bader's analysis of the density", "program": "our DFT code", "known_error": "In our tests on over 100 crystals, our DFT code's and VASP's mean charges of an element differed by 0.01 e in the median, and by about 0.3 e at most, in perchlorates, where our DFT code's match a calculation with all the electrons."}, "notes": ["Sites are numbered by element in the order of the structure's list, and are given only where an element's atoms differ by 0.05 e or more.", "A Bader charge is not an oxidation state: in a salt it's usually smaller, and in an alloy it also counts how the atoms share the space.", "Our own script averages the atoms' charges, and gives any maximum of the density on a bond between two like atoms of a non-metal or metalloid to those atoms.", "Electrons between the atoms, as in an electride, count as an atom's unless the density has a maximum there."], "caution": "The crystal's structure or ground state is in some doubt; see the notes after the results.", "values": {"mean_charges_e": {"Zr": 1.58, "Ni": -0.33, "Ga": 0.43}, "charges_of_unlike_sites_e": {"Ni1": -0.51, "Ni2": -0.13, "Ni3": -0.34}, "mean_basin_volumes_Å3": {"Zr": 11.9, "Ni": 12.1, "Ga": 11.1}}, "structure": {"cell": {"a": 3.673, "c": 7.071}, "sites": [["Zr", "1a", 0, 0, 0], ["Ni", "1c", 0.5, 0.5, 0], ["Ni", "1d", 0.5, 0.5, 0.5], ["Ni", "4i", 0, 0.5, 0.2654], ["Ga", "1b", 0, 0, 0.5]], "relaxed_in": "r²SCAN", "starting_structure": "a guess, made by putting other elements into another crystal's structure, and relaxing or resizing it with learned potentials"}, "ground_state": {"method": "r²SCAN", "program": "our DFT code", "energy_above_hull_meV_per_atom": 8, "magnetic_order": "ferromagnetic"}, "notes_on_the_results": {"notes": ["The remaining notes are on the crystal's structure and ground state.", "DFT often gives a metal weak moments that the real one lacks, so this one's may not be real."]}, "run_times": {"this_property": ["Our DFT code, r²SCAN single point with Bader charges (8 atoms, 968 k-points, spin-polarised): 86 s on 4 vCPUs (AMD EPYC)."]}}